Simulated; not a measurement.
{"material": "Fm-3m Ir₂P(110) on Pbca ZnAs(010)", "family": "metals on semiconductors and insulators", "design": {"substrate": "ZnAs", "film": "Ir2P", "fit": 1}, "method": "One abrupt interface between two stoichiometric slabs in vacuum, at 0 K, with the film strained to the substrate. Indices are on the axes of each space group's standard setting. Each crystal was relaxed beforehand in r²SCAN+rVV10 in VASP. The learned potential PET-MAD ranked its faces and endings, and with D3 chose the arrangement, and but for magnetic metals and some other magnets set the film's thinning and inner displacements and each slab's far face, which DFT holds as they are. r²SCAN+rVV10 in our DFT code (PAW, 480 eV, dipole correction) relaxed up to 6 Å on each side of the interface, and the same atoms of each slab alone, for up to three pairs of endings. The values are those of the pair with the highest work of separation less the cost of its two cuts, which is the potential's less what the bare slabs gain in DFT. Band edges are those of the unstrained bulk crystals in HSE06, plus any spin–orbit shift, lined up by the atoms' potentials in each slab's middle, and followed to the interface along any field there. The spin–orbit shifts of ZnAs are from r²SCAN in VASP.", "check_against_measurements": {"summary": "The barriers were compared with published measurements on 249 pairs, whatever face was measured and with a pair's two barriers related by its measured gap, and were 0.45 eV off for electrons and 0.53 for holes (root mean square), with the largest misses on wide gaps. Their differences between two substrates under one metal beat predicting none, though for electrons only narrowly without the gaps of over 5 eV, but those between two metals on one substrate didn't: they were 0.44 eV off against 0.38, though 70% of those measured at 0.2 eV or more had the right sign. The works were compared with those of 62 pairs, mostly from liquid drops on ceramics or glass and then raised by 28% (the median by which the solid metals' calculated surface energies exceed their liquids' measured surface tensions), and were 0.76 J/m² too high on average, most of all on nitrides, SiC and diamond, and their differences were worse than predicting none (1.04 against 0.54 J/m²). The dipole is unchecked. Where two metals' barriers were calculated to differ by 0.65 eV or more, the measured difference was typically a third of that, so a ranking of metals is the calculation's, and may not hold in real contacts. The 25 electron barriers that were calculated at 0.6 eV or less, with 1.5 eV or more for holes, were 0.5 eV too low on average. About a fifth of the library was added after this comparison: most of its magnets, ordered alloys and semimetals, every crystal of over 24 atoms, and those with Pr, Nd or a noble gas. Eleven electron barriers with those metals, seven of them Cr's, were then 0.77 eV off, or 0.43 without Cr on BN, which was 2.2 eV too low. Three more were stopped unfinished.", "properties": {"electron barrier": {"bar": "missed, with an error in a change of substrate of 0.63 eV, against a bar of 0.40 and 1.31 for predicting no change", "least_change_taken_as_resolved": "0.65 eV"}, "hole barrier": {"bar": "missed, with an error in a change of substrate of 0.80 eV, against a bar of 0.40 and 1.71 for predicting no change", "least_change_taken_as_resolved": "0.8 eV"}}, "failed": {"a barrier's change between two metals on one substrate": "an error of 0.44 eV, against a bar of 0.40 and 0.38 for predicting no change", "work of separation": "an error in a change of 1.04 J/m², against a bar of 0.45 and 0.54 for predicting no change"}}, "known_limit": "Against measurements of liquid metals on crystals with a gap, this method's works of separation did worse than predicting no change. They are those of ideal, clean faces, and can be many times the measured ones, above all on diamond, SiC and nitrides.", "warnings": ["Nothing tests how far the two crystals would react in time, or whether this interface could be grown. Other faces, endings or oxygen contents can give very different values."], "caution": "Some of these results are doubtful; see the notes after them.", "substrate": {"formula": "ZnAs", "space_group": "Pbca", "lattice_lengths_A": [5.661, 7.215, 7.531], "face": "(010)", "cells_in_the_ending": 1, "outer_planes_before_relaxing": "Zn₂, As₂ at 0.3 Å, As₂ at 1.4 Å, Zn₂ at 1.7 Å", "on_the_relaxed_bare_face": "each element's outermost atom lies at a depth of 0.0 Å for As and 0.7 Å for Zn", "hse06_gap_eV": 0.91, "r2scan_rvv10_gap_without_spin_orbit_coupling_eV": 0.78, "spin_orbit_coupling_included": true, "bare_ionisation_energy_eV": 4.87, "bare_electron_affinity_eV": 3.96}, "film": {"formula": "Ir2P", "space_group": "Fm-3m", "lattice_lengths_A": [5.531, 5.531, 5.531], "face": "(110)", "cells_in_the_ending": 1, "outer_planes_before_relaxing": "Ir₂P, Ir₂P at 2.0 Å", "on_the_relaxed_bare_face": "each element's outermost atom lies at a depth of 0.0 Å for Ir and 0.0 Å for P", "note": "The lattice lengths are the unstrained crystal's, and the bare levels the strained film's.", "bare_work_function_eV": 5.17}, "fit": "2 cells of Ir₂P(110) on 1 of ZnAs(010), with [001] along [100], in 42.6 Å² and 92 atoms; the film is strained by +2.4% and −3.7% in the plane and +1.9% along its normal", "values": {"electron_barrier_eV": 0.95, "hole_barrier_eV": -0.04, "work_of_separation_J_per_m2": 2.2, "shortest_distance_across_A": 2.45, "interface_dipole_eV": 0.26}, "standard_errors": {"electron_barrier_eV": 0.2, "hole_barrier_eV": 0.2, "interface_dipole_eV": 0.2}, "definitions": {"electron_barrier_eV": "The substrate's conduction edge less the Fermi level.", "hole_barrier_eV": "The Fermi level less the substrate's valence edge.", "work_of_separation_J_per_m2": "The energy to part the interface into two relaxed slabs, with the film still strained.", "shortest_distance_across_A": "The shortest distance between an atom of the substrate and one of the film.", "interface_dipole_eV": "How far joining raises the film's levels against the substrate's, from where a common vacuum level puts them.", "standard_errors": "Rough allowances for tied endings, a field in a slab, charge in r²SCAN's bands or a semimetal's gap on the k-mesh. They aren't statistical, and leave out the method's own error."}, "search": ["the learned potential PET-MAD, with D3's dispersion, relaxed 32 placings, and has a work of separation of 2.24 J/m² for this one", "ZnAs ends, before relaxing and in one cell of its face, in Zn₂, As₂ at 0.3 Å, As₂ at 1.4 Å, Zn₂ at 1.7 Å", "Ir₂P ends, before relaxing and in one cell of its face, in Ir₂P, Ir₂P at 2.0 Å"], "other_endings": [], "bonding": "shortest distance across 2.45 Å (Ir–As, the film's atom first); contacts within 1.17 times their covalent radii and 0.7 Å of both atoms' shortest: Ir–As 4.7 per nm² at 2.45–2.52 Å, Ir–Zn 14.1 per nm² at 2.66–2.73 Å", "structure": {"cell_A": [[5.661, 0.0, 0.0], [0.0, 7.531, 0.0], [0.0, 0.0, 50.4]], "symbols": "Zn Zn As As As As Zn Zn Zn Zn As As As As Zn Zn Zn Zn As As As As Zn Zn Zn Zn As As As As Zn Zn Zn Zn As As As As Zn Zn Zn Zn As As As As Zn Zn Zn Zn As As As As Zn Zn Ir Ir P Ir Ir P Ir Ir P Ir Ir P Ir Ir P Ir Ir P Ir Ir P Ir Ir P Ir Ir P Ir Ir P Ir Ir P Ir Ir P", "substrate_atoms": 56, "positions_from_the_learned_potential_A": [[0.41, 6.59, 8.23], [3.24, 4.71, 8.24], [2.03, 0.74, 7.55], [4.86, 3.02, 7.55], [3.62, 6.97, 8.89], [0.79, 4.32, 8.89], [5.6, 1.32, 9.18], [2.77, 2.43, 9.18], [2.65, 6.54, 11.12], [5.48, 4.75, 11.12], [0.79, 0.77, 11.42], [3.62, 3.0, 11.43], [4.88, 6.77, 12.47], [2.05, 4.53, 12.47], [3.05, 1.0, 12.77], [0.22, 2.76, 12.77], [0.22, 6.53, 14.71], [3.05, 4.77, 14.71], [2.05, 0.76, 15.01], [4.88, 3.0, 15.01], [3.61, 6.77, 16.08], [0.78, 4.53, 16.08], [5.44, 1.0, 16.38], [2.61, 2.76, 16.38], [2.61, 6.53, 18.31], [5.44, 4.77, 18.31], [0.78, 0.76, 18.62], [3.61, 3.0, 18.62], [4.88, 6.77, 19.68], [2.05, 4.53, 19.68], [3.05, 1.0, 19.99], [0.22, 2.76, 19.99], [0.22, 6.53, 21.92], [3.05, 4.77, 21.92], [2.05, 0.76, 22.22], [4.88, 3.0, 22.22], [3.61, 6.77, 23.29], [0.78, 4.53, 23.29], [5.44, 1.0, 23.59], [2.61, 2.76, 23.59], [2.61, 6.53, 25.53], [5.44, 4.77, 25.53], [0.78, 0.76, 25.83], [3.61, 3.0, 25.83], [4.9, 6.76, 26.89], [2.02, 4.52, 26.88], [3.09, 0.98, 27.14], [0.19, 2.75, 27.21], [0.11, 6.89, 29.26], [2.92, 4.71, 29.15], [2.09, 0.72, 29.31], [4.79, 2.97, 29.43], [3.65, 6.74, 30.37], [0.67, 4.5, 30.48], [5.06, 1.55, 31.54], [2.45, 2.68, 30.64], [0.88, 1.54, 42.85], [3.66, 5.31, 42.85], [5.1, 7.2, 42.82], [3.69, 7.19, 40.86], [0.84, 7.19, 40.86], [2.27, 5.31, 40.94], [0.86, 5.31, 38.9], [3.67, 1.54, 38.9], [5.1, 7.19, 38.86], [3.69, 7.19, 36.89], [0.84, 7.19, 36.87], [2.27, 5.31, 36.94], [0.84, 5.29, 34.91], [3.69, 5.32, 34.91], [5.11, 7.19, 34.84], [3.65, 7.18, 32.79], [0.81, 7.23, 32.89], [2.26, 5.32, 33.07], [0.88, 5.31, 42.85], [3.66, 1.55, 42.85], [5.1, 3.43, 42.82], [3.69, 3.43, 40.86], [0.84, 3.43, 40.86], [2.27, 1.54, 40.94], [0.86, 1.54, 38.9], [3.67, 5.31, 38.9], [5.1, 3.43, 38.86], [3.7, 3.42, 36.87], [0.84, 3.43, 36.89], [2.27, 1.54, 36.94], [0.85, 1.58, 34.9], [3.67, 1.51, 34.91], [5.08, 3.43, 34.83], [3.62, 3.39, 32.91], [0.82, 3.46, 32.77], [2.24, 1.52, 33.04]], "relaxed_positions_A": [[0.41, 6.59, 8.23], [3.24, 4.71, 8.24], [2.03, 0.74, 7.55], [4.86, 3.02, 7.55], [3.62, 6.97, 8.89], [0.79, 4.32, 8.89], [5.6, 1.32, 9.18], [2.77, 2.43, 9.18], [2.65, 6.54, 11.12], [5.48, 4.75, 11.12], [0.79, 0.77, 11.42], [3.62, 3.0, 11.43], [4.88, 6.77, 12.47], [2.05, 4.53, 12.47], [3.05, 1.0, 12.77], [0.22, 2.76, 12.77], [0.22, 6.53, 14.71], [3.05, 4.77, 14.71], [2.05, 0.76, 15.01], [4.88, 3.0, 15.01], [3.61, 6.77, 16.08], [0.78, 4.53, 16.08], [5.44, 1.0, 16.38], [2.61, 2.76, 16.38], [2.61, 6.53, 18.31], [5.44, 4.77, 18.31], [0.78, 0.76, 18.62], [3.61, 3.0, 18.62], [4.88, 6.77, 19.68], [2.05, 4.53, 19.68], [3.05, 1.0, 19.99], [0.22, 2.76, 19.99], [0.22, 6.53, 21.92], [3.05, 4.77, 21.92], [2.05, 0.76, 22.22], [4.88, 3.0, 22.22], [3.61, 6.77, 23.29], [0.78, 4.53, 23.29], [5.44, 1.0, 23.59], [2.61, 2.76, 23.59], [2.61, 6.53, 25.53], [5.44, 4.77, 25.53], [0.78, 0.76, 25.83], [3.61, 3.0, 25.83], [4.9, 6.76, 26.91], [2.02, 4.52, 26.89], [3.08, 0.99, 27.15], [0.19, 2.75, 27.2], [0.11, 6.94, 29.27], [2.85, 4.76, 29.17], [2.07, 0.79, 29.32], [4.76, 3.05, 29.44], [3.63, 6.79, 30.37], [0.64, 4.57, 30.56], [5.07, 1.49, 31.48], [2.46, 2.74, 30.65], [0.9, 1.51, 42.9], [3.68, 5.27, 42.9], [5.12, 7.16, 42.86], [3.71, 7.15, 40.91], [0.86, 7.15, 40.91], [2.28, 5.27, 40.98], [0.88, 5.27, 38.94], [3.69, 1.5, 38.94], [5.12, 7.15, 38.91], [3.69, 7.15, 36.95], [0.86, 7.15, 36.9], [2.29, 5.27, 36.97], [0.87, 5.25, 34.93], [3.74, 5.3, 34.94], [5.14, 7.16, 34.88], [3.63, 7.14, 32.8], [0.77, 7.2, 32.89], [2.3, 5.28, 33.14], [0.9, 5.27, 42.9], [3.68, 1.51, 42.9], [5.12, 3.39, 42.86], [3.71, 3.39, 40.91], [0.86, 3.39, 40.91], [2.28, 1.5, 40.98], [0.88, 1.5, 38.94], [3.69, 5.27, 38.94], [5.12, 3.39, 38.91], [3.72, 3.39, 36.91], [0.88, 3.39, 36.93], [2.29, 1.5, 36.95], [0.89, 1.54, 34.92], [3.72, 1.47, 34.94], [5.12, 3.38, 34.88], [3.69, 3.35, 32.93], [0.89, 3.38, 32.76], [2.29, 1.48, 33.07]], "largest_force_eV_per_A": 0.051}, "notes_on_the_results": {"warnings": ["The Fermi level has reached r²SCAN's own valence band, whose carriers hold it back, so the barriers are less sure. The edges are read just behind the relaxed atoms.", "A negative barrier's size isn't reliable, since the edges were corrected after the charge had settled, and the k-mesh misses the band's extremum. It means that there is little or no barrier, and that the other is about the gap.", "The comparison with measurements had no search of the whole zone, and took every spin–orbit shift from r²SCAN, so it doesn't test how the edges of ZnAs are found here."]}, "run_times": ["structure search with the learned potential PET-MAD and D3 (92 atoms): 131 s on 16 vCPUs (AMD EPYC).", "r²SCAN+rVV10 potentials and edges of a bulk crystal in our DFT code (16 atoms): 7 s on 16 vCPUs (AMD EPYC).", "HSE06 band edges of a bulk crystal in our DFT code (16 atoms): 13 s on 16 vCPUs (AMD EPYC).", "r²SCAN+rVV10 relaxation of a slab in our DFT code, 3 runs (36 to 92 atoms): 70 to 246 s each on 16 vCPUs (Intel Xeon).", "r²SCAN+rVV10 single point of a slab in our DFT code, 3 runs (36 to 92 atoms): 53 to 279 s each on 16 vCPUs (Intel Xeon).", "HSE06 band edges of ZnAs, at listed points and over the zone, in our DFT code (16 atoms): 15 s on 16 vCPUs (AMD EPYC)."]}